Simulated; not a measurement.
{"formula": "Hf6C4P", "space_group": "Cmcm", "property": "orbital make-up of the electronic states", "method": {"name": "r²SCAN, with Löwdin's projections of the states", "program": "our DFT code", "known_error": "In our tests on 61 crystals, our DFT code and VASP agreed within 0.05 eV on a centre and 1 point on a share nine times in ten, but another choice of orbitals often changes a share by 10 to 60% of itself, and typically moves a centre by 0.1 eV, or by 0.3 for an early metal's d and 0.7 for a metal's p."}, "notes": ["Our DFT code projects the states on free atoms' orbitals, made orthogonal by Löwdin's method, and our own script averages over energy, so counts and shares are approximate.", "A shell's centre is the mean energy of the middle 80% of its filled states, over all its element's atoms, and its marks are the means around their 10% and 90% points. Its count includes its share of the bonds, so a formally empty shell has one too.", "Energies are from the Fermi level, and states are counted down to −17 eV. A shell may have gaps between its marks, so its centre is a mean and needn't be a level. Weight in a distant band can pull a mark far out, and the centre too.", "Densities of states are of both spins, and are converged to about 5%, except beside narrow peaks and in dips. Those at the Fermi level are averaged over about 0.1 eV, so beside a steep edge they take in its tail.", "The rest of the states lies in shells that aren't named, such as most elements' outer s, or in no orbital, as between the atoms. Most metals' empty p shells aren't projected on, so their neighbours' counts and shares take in part of that weight.", "These states are calculated without spin–orbit coupling, which would split Hf 5d."], "values": {"filled_shells": {"Hf 5d": {"electrons_per_atom": 2.9, "centre_eV": null, "lower_mark_eV": null, "upper_mark_eV": -0.8}, "C 2p": {"electrons_per_atom": 3.4, "centre_eV": -3.47, "lower_mark_eV": -5.4, "upper_mark_eV": -2.2}, "P 3p": {"electrons_per_atom": 3.8, "centre_eV": -4.38, "lower_mark_eV": -6.1, "upper_mark_eV": -2.5}}, "states_at_the_fermi_level_per_eV_per_atom": 0.17, "mean_states_per_eV_per_atom_in_ranges_from_the_fermi_level": {"−1.5 to 0 eV": 0.27, "−0.3 to 0 eV": 0.2, "0 to 0.3 eV": 0.2, "0 to 1.5 eV": 0.33}, "shares_at_the_fermi_level_percent": {"Hf 5d": 82, "C 2p": 11, "P 3p": 2, "the rest": 5}, "states_at_the_fermi_level_per_eV_per_atom_of_its_element": {"Hf 5d": 0.25, "C 2p": 0.049, "P 3p": 0.036}}, "structure": {"cell": {"a": 3.349, "b": 10.926, "c": 17.055}, "sites": [["Hf", "4a", 0, 0, 0], ["Hf", "4c", 0, 0.1583, 0.25], ["Hf", "8f", 0, 0.2744, 0.5785], ["Hf", "8f", 0, 0.4611, 0.1535], ["C", "8f", 0, 0.0902, 0.1244], ["C", "8f", 0, 0.3612, 0.0405], ["P", "4c", 0, 0.8373, 0.25]], "relaxed_in": "r²SCAN", "starting_structure": "a guess, made by putting other elements into another crystal's structure, and relaxing or resizing it with learned potentials"}, "ground_state": {"method": "r²SCAN", "program": "our DFT code", "energy_above_hull_meV_per_atom": 0, "magnetic_order": "none"}, "notes_on_the_results": {"notes": ["Part of Hf 5d lies far down, among the s bands, which pull its lower mark down to −9.6 eV, and can pull its centre too, which comes out at −3.61 eV, so neither is given as a value.", "Within 1.5 eV of the Fermi level the density of states, per eV and atom and averaged over about 0.1 eV, is highest (0.41) at +1.20 eV. Within 1.5 eV of the Fermi level it is lowest (0.16) at +0.05 eV."]}, "run_times": {"this_property": ["Our DFT code, r²SCAN single point with density of states (22 atoms, 363 k-points, 1,600-point k-mesh for the density of states): 5.8 min on 16 vCPUs (Intel Xeon)."]}}